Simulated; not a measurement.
{"property": "how strain changes a point defect's energies", "host": "wurtzite AlN", "formula": "AlN", "defect": "Be on a site of Al paired with a vacancy of N", "symbol": "Be_Al–v_N", "method": "Plane-wave PAW DFT, in a supercell of 300 sites with one k-point at Γ, Gaussian smearing of 0.01 eV and no symmetry, at 0 K and without vibrations, dispersion or spin–orbit coupling. Each charge starts from its own lowest site, structure and spin, which a search of many sites, rebonded shapes and random moves had found in r²SCAN and HSE06, without strain and with an older build. HSE06 relaxed the atoms to 0.005 eV/Å without strain, and to 0.01 at each strain of the series. DD-r²SCAN and r²SCAN each moved the atoms again, without strain. Each method has its own lattice and elastic constants, and its cutoff's middle is 510 eV in HSE06, 570 eV in DD-r²SCAN and 570 eV in r²SCAN. DD-r²SCAN is a dielectric-dependent global hybrid on r²SCAN, whose 23.6% of exact exchange is the inverse of r²SCAN's optical permittivity. G₀W₀ gives only the slope of the host's gap, on r²SCAN's orbitals and lattice and among 6×6×2 k-points, and warned that its gap or screening isn't converged. Each relaxed cell was searched for lower electronic states, with an open shell's net spin held. A strained one starts from the unstrained structure and magnetic order, so another form may come lower under strain. Dipoles come from the stress less the perfect supercell's, averaged over the defect's own symmetry. Charged formation energies have Kumagai and Oba's correction, with r²SCAN's static permittivity and its slope in the strain. Their dipoles take the band edge's own slope, in place of the program's estimated offset.", "known_error": "Against measurements, and as a share of their mean size, HSE06 missed the volumes of 12 dopants in Si, Ge, GaAs and diamond by 20% on average, the pressure shifts of 16 levels in Si, Ge, GaAs and InP by 19%, and the traceless dipoles of 6 defects in Si and diamond by 26%, with every clear sign right. Most of those levels' shifts are largely the band's own. No other host was checked, and so no oxide or nitride.", "definitions": "Strain and stress are positive in tension. The conventional cell's a lies along x and its b in the plane of x and y, and tensors are listed as xx, yy, zz, yz, xz and xy. The elastic dipole is minus the formation energy's slope in the strain, with the atoms' chemical potentials fixed. The relaxation volume is that energy's slope in the pressure, where 1 Å³ is 6.24 meV/GPa. It's the crystal's change of volume at a fixed number of sites. An atom's listed neighbours are only its nearest, and may leave out bonds that are over about a tenth longer. So these volumes and the series leave out the new site that a vacancy's atom may take elsewhere, which its formation volume and enthalpy would include. A charged defect's values depend on where its electrons go, and have the Fermi level tied to the valence band's top unless they name the conduction band. Where a strain splits either edge, dipoles and slopes take its mean, while the series takes the highest valence state and the lowest conduction one. Under biaxial strain the crystal is a film on the named plane with a free face, and under uniaxial stress a bar along the named direction with free sides, both by linear elasticity. Slopes are for the printed orientation under each equivalent plane or direction. The series takes at each sign the one that lowers the energy most, as if the defect could turn. Each charge is oriented and turned by itself, so the difference of two charges' printed slopes needn't be a level's. The values hold only for the printed form and its copies under the host's symmetry. Any form on an unlike site or along an unlike bond (basal instead of along c, or the reverse) wasn't strained, though it can lie close in energy and have slopes of the other sign.", "notes": ["By the search it can also take the charge -1, at which it wasn't strained."], "host_crystal": {"space_group": "P6_3mc", "a_b_c_Å": {"HSE06": [3.105, 3.105, 4.968], "DD-r²SCAN": [3.094, 3.094, 4.951], "r²SCAN": [3.107, 3.107, 4.979]}, "volume_per_atom_Å3": {"HSE06": 10.37, "DD-r²SCAN": 10.26, "r²SCAN": 10.41}, "bulk_modulus_GPa": {"HSE06": 212, "DD-r²SCAN": 220, "r²SCAN": 210}, "elastic_constants_in_HSE06_GPa": {"C11": 406, "C12": 140, "C13": 110, "C33": 381, "C44": 123, "C66": 133}, "band_gap_eV": {"HSE06": 5.62, "DD-r²SCAN": 6.79, "r²SCAN": 4.91}, "gap_under_pressure_meV_per_GPa": {"HSE06": 43.7, "DD-r²SCAN": 43.8, "r²SCAN": 42.1, "G₀W₀": 47.5}, "dipole_to_add_per_unit_charge_for_the_conduction_band_in_HSE06_eV": [12.2, 12.2, 4.4, 0.0, 0.0, 0.0]}, "states": [{"charge": 2, "net_spin_μB": 0, "structure_in_HSE06": {"point_group_within_0.1_Å": "m", "in_words": "One Be has 3 N at 1.69 to 1.70 Å, and lies 0.49 Å from a site of Al, which in the perfect crystal has 4 neighbours at a mean 1.89 Å. A site of N, which in the perfect crystal has 4 neighbours at a mean 1.89 Å, is empty, with 2 Al at 2.31 Å, 1 Be at 2.38 Å and 1 Al at 2.61 Å from its middle. The host's other largest moves are Al by 0.71 Å, Al by 0.42 Å and Al by 0.42 Å.", "nearest_atoms_Å": ["Be 0.97 0.56 0.38", "N 0.60 2.04 -0.34", "N 2.07 -0.50 -0.34", "N 0.59 0.34 2.02", "Al -0.97 -2.76 0.34", "Al -2.87 0.54 0.34", "Al -0.97 -0.56 -2.99"]}, "Bader_charges_and_volumes_in_HSE06": "Be +1.71 e and 1.9 Å³; the perfect host's Al +2.48 e and 3.7 Å³; the perfect host's N -2.48 e and 17.0 Å³", "elastic_dipole_eV": {"HSE06": [0.5, -1.3, 11.9, 0.7, 1.2, 1.5], "DD-r²SCAN": [0.5, -1.3, 11.9, 0.7, 1.2, 1.5], "r²SCAN": [0.7, -1.0, 12.2, 0.7, 1.2, 1.5]}, "relaxation_volume_Å3": {"HSE06": 3.2, "DD-r²SCAN": 3.1, "r²SCAN": 3.4}, "relaxation_volume_with_the_Fermi_level_at_the_conduction_band_Å3": {"HSE06": 17.2, "DD-r²SCAN": 17.1, "r²SCAN": 16.9}, "slopes_of_the_formation_energy": {"meV_per_%_of_biaxial_strain": {"(0 0 1)": {"HSE06": 76, "DD-r²SCAN": 75, "r²SCAN": 71}}, "meV_per_%_of_strain_under_uniaxial_stress": {"[1 0 0], [1 1 0]": {"HSE06": 16, "DD-r²SCAN": 15, "r²SCAN": 14}, "[0 1 0]": {"HSE06": 50, "DD-r²SCAN": 50, "r²SCAN": 47}}}}, {"charge": 1, "net_spin_μB": 1, "structure_in_HSE06": {"point_group_within_0.04_Å": "m", "in_words": "One Be has 3 N at 1.70 Å, and lies 0.45 Å from a site of Al, which in the perfect crystal has 4 neighbours at a mean 1.89 Å. A site of N, which in the perfect crystal has 4 neighbours at a mean 1.89 Å, is empty, with 2 Al at 2.04 Å, 1 Al at 2.22 Å and 1 Be at 2.34 Å from its middle. The host's other largest moves are Al by 0.32 Å. The largest moments, in μB, are 0.21 on Al, 0.21 on Al and 0.13 on Al.", "nearest_atoms_Å": ["Be 0.96 0.55 0.38", "N 0.62 2.06 -0.33", "N 0.61 0.35 2.03", "N 2.09 -0.49 -0.33", "Al -0.97 -2.49 0.25", "Al -2.64 0.40 0.25", "Al -0.96 -0.56 -2.60"]}, "Bader_charges_and_volumes_in_HSE06": "Be +1.71 e and 1.9 Å³", "elastic_dipole_eV": {"HSE06": [-2.5, -5.3, 2.5, 1.0, 1.7, 2.4], "DD-r²SCAN": [-2.4, -5.3, 2.5, 1.0, 1.7, 2.5], "r²SCAN": [-2.3, -5.1, 2.7, 1.0, 1.7, 2.4]}, "relaxation_volume_Å3": {"HSE06": -1.1, "DD-r²SCAN": -1.1, "r²SCAN": -1.0}, "relaxation_volume_with_the_Fermi_level_at_the_conduction_band_Å3": {"HSE06": 5.9, "DD-r²SCAN": 6.0, "r²SCAN": 5.7}, "slopes_of_the_formation_energy": {"meV_per_%_of_biaxial_strain": {"(0 0 1)": {"HSE06": 91, "DD-r²SCAN": 91, "r²SCAN": 89}}, "meV_per_%_of_strain_under_uniaxial_stress": {"[1 0 0], [1 1 0]": {"HSE06": 14, "DD-r²SCAN": 14, "r²SCAN": 14}, "[0 1 0]": {"HSE06": 69, "DD-r²SCAN": 70, "r²SCAN": 68}}}}, {"charge": 0, "net_spin_μB": 0, "structure_in_HSE06": {"point_group_within_0.1_Å": "m", "in_words": "One Be has 3 N at 1.71 Å, and lies 0.41 Å from a site of Al, which in the perfect crystal has 4 neighbours at a mean 1.89 Å. A site of N, which in the perfect crystal has 4 neighbours at a mean 1.89 Å, is empty, with 3 Al at 1.85 to 1.89 Å and 1 Be at 2.29 Å from its middle.", "nearest_atoms_Å": ["Be 0.94 0.54 0.37", "N 0.64 2.08 -0.32", "N 0.64 0.37 2.04", "N 2.12 -0.48 -0.32", "Al -0.97 -2.31 0.18", "Al -2.48 0.31 0.18", "Al -0.96 -0.56 -2.25"]}, "elastic_dipole_eV": {"HSE06": [-3.9, -7.4, -8.0, 1.4, 2.5, 3.1], "DD-r²SCAN": [-3.7, -7.4, -8.1, 1.5, 2.6, 3.2], "r²SCAN": [-3.6, -7.2, -7.9, 1.4, 2.5, 3.1]}, "relaxation_volume_Å3": {"HSE06": -4.9, "DD-r²SCAN": -4.7, "r²SCAN": -4.8}, "slopes_of_the_formation_energy": {"meV_per_%_of_biaxial_strain": {"(0 0 1)": {"HSE06": 67, "DD-r²SCAN": 65, "r²SCAN": 64}}, "meV_per_%_of_strain_under_uniaxial_stress": {"[1 0 0], [1 1 0]": {"HSE06": 1, "DD-r²SCAN": -1, "r²SCAN": -1}, "[0 1 0]": {"HSE06": 70, "DD-r²SCAN": 71, "r²SCAN": 69}}}}], "levels": [{"transition": "(+2/+1)", "above_the_valence_band_eV": {"HSE06": 1.57, "DD-r²SCAN": 1.97, "r²SCAN": 0.94}, "growth_of_its_distance_from_the_valence_band_meV_per_GPa": {"HSE06": -27, "DD-r²SCAN": -26, "r²SCAN": -28}, "growth_of_its_distance_from_the_conduction_band_meV_per_GPa": {"HSE06": 71, "DD-r²SCAN": 70, "r²SCAN": 70}}, {"transition": "(+1/0)", "above_the_valence_band_eV": {"HSE06": 1.68, "DD-r²SCAN": 2.24, "r²SCAN": 1.19}, "growth_of_its_distance_from_the_valence_band_meV_per_GPa": {"HSE06": -24, "DD-r²SCAN": -23, "r²SCAN": -24}, "growth_of_its_distance_from_the_conduction_band_meV_per_GPa": {"HSE06": 68, "DD-r²SCAN": 67, "r²SCAN": 66}}], "agreement_of_the_methods": "Each of the defect's volumes and slopes has 3 methods. Of the 17 that aren't close to zero, they agree on every sign, and their range is a median 5% of the largest size. They agree on the order of the charges' volumes.", "series_in_HSE06": {"hydrostatic_pressure": {"volume_change_%": [-1.5, 0.0, 1.5], "pressure_GPa": [3.27, 0.0, -3.08], "band_gap_eV": [5.761, 5.623, 5.485], "charge_+2": {"change_in_formation_energy_meV": [60, 0, -67], "the_same_at_the_conduction_band_meV": [337, 0, -342], "mean_distance_from_Be_to_its_3_nearest_N_Å": [1.682, 1.692, 1.702], "mean_distance_from_an_empty_site_of_N_to_its_neighbours_Å": [2.379, 2.401, 2.422]}, "charge_+1": {"change_in_formation_energy_meV": [-27, 0, 16], "the_same_at_the_conduction_band_meV": [111, 0, -122], "mean_distance_from_Be_to_its_3_nearest_N_Å": [1.689, 1.7, 1.711], "mean_distance_from_an_empty_site_of_N_to_its_neighbours_Å": [2.134, 2.158, 2.181]}, "charge_0": {"change_in_formation_energy_meV": [-105, 0, 91], "mean_distance_from_Be_to_its_3_nearest_N_Å": [1.699, 1.709, 1.72], "mean_distance_from_an_empty_site_of_N_to_its_neighbours_Å": [1.95, 1.97, 1.991]}, "(+2/+1)_above_the_valence_band_eV": [1.484, 1.572, 1.655], "(+1/0)_above_the_valence_band_eV": [1.605, 1.682, 1.758]}, "biaxial_strain_on_(0 0 1)": {"strain_%": [-2.0, -1.0, 0.0, 1.0, 2.0], "stress_GPa": [-10.51, -5.05, 0.0, 4.65, 8.92], "volume_change_per_unit_strain": 1.42, "band_gap_eV": [6.014, 5.84, 5.623, 5.405, 5.189], "rise_of_the_valence_top_beyond_its_mean_slope_meV": [28, -2, 0, -4, -15], "charge_+2": {"change_in_formation_energy_meV": [-154, -95, 0, 55, 71], "the_same_at_the_conduction_band_meV": [628, 340, 0, -380, -796], "mean_distance_from_Be_to_its_3_nearest_N_Å": [1.675, 1.684, 1.692, 1.7, 1.709], "mean_distance_from_an_empty_site_of_N_to_its_neighbours_Å": [2.354, 2.378, 2.401, 2.423, 2.443]}, "charge_+1": {"change_in_formation_energy_meV": [-211, -107, 0, 73, 113], "the_same_at_the_conduction_band_meV": [180, 110, 0, -145, -321], "mean_distance_from_Be_to_its_3_nearest_N_Å": [1.684, 1.692, 1.7, 1.708, 1.717], "mean_distance_from_an_empty_site_of_N_to_its_neighbours_Å": [2.108, 2.133, 2.158, 2.183, 2.211]}, "charge_0": {"change_in_formation_energy_meV": [-183, -79, 0, 56, 89], "mean_distance_from_Be_to_its_3_nearest_N_Å": [1.695, 1.702, 1.709, 1.717, 1.724], "mean_distance_from_an_empty_site_of_N_to_its_neighbours_Å": [1.928, 1.949, 1.97, 1.992, 2.012]}, "(+2/+1)_above_the_valence_band_eV": [1.515, 1.559, 1.572, 1.59, 1.613], "(+1/0)_above_the_valence_band_eV": [1.71, 1.71, 1.682, 1.665, 1.659]}, "uniaxial_stress_along_[1 0 0]_unless_another_is_named": {"strain_%": [-1.0, 0.0, 1.0], "stress_GPa": [-3.53, 0.0, 3.35], "volume_change_per_unit_strain": 0.51, "band_gap_eV": [5.698, 5.623, 5.544], "charge_+2": {"direction": ["[0 1 0]", null, "[1 0 0]"], "change_in_formation_energy_meV": [-57, 0, 8], "the_same_at_the_conduction_band_meV": [94, 0, -149], "mean_distance_from_Be_to_its_3_nearest_N_Å": [1.686, 1.692, 1.694], "mean_distance_from_an_empty_site_of_N_to_its_neighbours_Å": [2.395, 2.401, 2.41]}, "charge_+1": {"direction": ["[0 1 0]", null, "[1 0 0]"], "change_in_formation_energy_meV": [-74, 0, 9], "the_same_at_the_conduction_band_meV": [1, 0, -70], "mean_distance_from_Be_to_its_3_nearest_N_Å": [1.694, 1.7, 1.701], "mean_distance_from_an_empty_site_of_N_to_its_neighbours_Å": [2.151, 2.158, 2.168]}, "charge_0": {"direction": ["[0 1 0]", null, "[1 0 0]"], "change_in_formation_energy_meV": [-74, 0, -3], "mean_distance_from_Be_to_its_3_nearest_N_Å": [1.703, 1.709, 1.71], "mean_distance_from_an_empty_site_of_N_to_its_neighbours_Å": [1.966, 1.97, 1.98]}, "(+2/+1)_above_the_valence_band_eV": [1.554, 1.572, 1.572], "(+1/0)_above_the_valence_band_eV": [1.683, 1.682, 1.671]}}, "run_times": ["HSE06 relaxation and search for lower states of the perfect supercell, in the DFT code (300 atoms): 30 s on one H100.", "HSE06 relaxation and search for lower states, in the DFT code, 3 runs (299 atoms): 29 to 43 s each on one H100.", "HSE06 relaxations and searches for lower states under strain of the perfect supercell, in the DFT code, 4 runs (300 atoms): 50 to 97 s each on one H200.", "HSE06 relaxations and searches for lower states under strain, in the DFT code, 3 runs (299 atoms): 168 to 218 s each on one H100.", "DD-r²SCAN relaxation and search for lower states of the perfect supercell, in the DFT code (300 atoms): 43 s on one H200.", "DD-r²SCAN relaxation and search for lower states, in the DFT code, 3 runs (299 atoms): 42 to 56 s each on one H100.", "r²SCAN relaxation and search for lower states of the perfect supercell, in the DFT code (300 atoms): 66 s on 16 vCPUs (AMD EPYC).", "r²SCAN relaxation and search for lower states, in the DFT code, 3 runs (299 atoms): 135 to 321 s each on 16 vCPUs (AMD EPYC 9755)."]}